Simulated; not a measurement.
{"formula": "K2Y4Cu4S9", "space_group": "C2/m", "property": "band gap", "method": {"name": "HSE06, without phonons or spin–orbit coupling, but for the values that name the coupling", "program": "dft", "known_error": "In our tests on 80 compounds of Cu or Ag, HSE06 missed the measured gap by 0.35 eV on average, and was usually too narrow."}, "notes": ["Coordinates of k are in the reciprocal axes of the conventional cell."], "values": {"band_gap_eV": 1.82, "gap_type": "indirect", "valence_top_at": "Γ", "conduction_bottom_at": "zone-boundary point k = (1, 0, 0)", "least_direct_gap_eV": 2.02, "least_direct_gap_at": "zone-boundary point k = (1, 0, 0)", "band_gap_with_spin_orbit_eV": 1.82}, "structure": {"cell": {"a": 13.697, "b": 3.939, "c": 15.871, "beta": 109.64}, "sites": [["K", "4i", 0.0281, 0, 0.7687], ["Y", "4i", 0.234, 0, 0.6047], ["Y", "4i", 0.3451, 0, 0.9459], ["Cu", "4i", 0.2462, 0, 0.2285], ["Cu", "4i", 0.4323, 0, 0.5396], ["S", "2a", 0, 0, 0], ["S", "4i", 0.1363, 0, 0.425], ["S", "4i", 0.3005, 0, 0.1039], ["S", "4i", 0.3486, 0, 0.7785], ["S", "4i", 0.3904, 0, 0.3732]], "relaxed_in": "r²SCAN", "starting_structure": "a guess, made by putting other elements into another crystal's structure, and relaxing or resizing it with learned potentials"}, "ground_state": {"method": "r²SCAN", "program": "dft", "energy_above_hull_meV_per_atom": 4, "band_gap_eV": 1.06, "magnetic_order": "none"}, "notes_on_the_results": {"notes": ["Spin–orbit coupling doesn't change the gap in r²SCAN on this structure, and so is taken not to change HSE06's."]}, "run_times": {"this_property": ["HSE06 single point with band energies (19 atoms, 48 k-points, bands at 3 k-points): 38 s on 32 vCPUs (Intel Xeon).", "r²SCAN+SOC single point with band energies (19 atoms, 36 k-points, with a search for the band edges over many further k-points): 25 s on 16 vCPUs (Intel Xeon).", "Together these used 27 vCPU-minutes.", "Of these, the runs added for a study of the band edges with spin–orbit coupling (methods run: r²SCAN+SOC) used 6.7 vCPU-minutes.", "A calculation may also rest on runs that weren't added for it."]}}